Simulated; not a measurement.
{"material": "Im-3m W(110) on F-43m CdSe(110)", "family": "metals on semiconductors and insulators", "design": {"substrate": "CdSe F-43m", "film": "W", "fit": 1}, "method": "One abrupt interface between two stoichiometric slabs in vacuum, at 0 K, with the film strained to the substrate. Indices are on the axes of each space group's standard setting. Each crystal was relaxed beforehand in r²SCAN+rVV10 in VASP. The learned potential PET-MAD ranked its faces and endings, and with D3 chose the arrangement, and but for magnetic metals and some other magnets set the film's thinning and inner displacements and each slab's far face, which DFT holds as they are. r²SCAN+rVV10 in our DFT code (PAW, 480 eV, dipole correction) relaxed up to 6 Å on each side of the interface, and the same atoms of each slab alone, for up to three pairs of endings. The values are those of the pair with the highest work of separation less the cost of its two cuts, which is the potential's less what the bare slabs gain in DFT. Band edges are those of the unstrained bulk crystals in HSE06, plus any spin–orbit shift from r²SCAN in VASP, lined up by the atoms' potentials in each slab's middle, and followed to the interface along any field there.", "check_against_measurements": {"summary": "The barriers were compared with published measurements on 249 pairs, whatever face was measured and with a pair's two barriers related by its measured gap, and were 0.45 eV off for electrons and 0.53 for holes (root mean square), with the largest misses on wide gaps. Their differences between two substrates under one metal beat predicting none, though for electrons only narrowly without the gaps of over 5 eV, but those between two metals on one substrate didn't: they were 0.44 eV off against 0.38, though 70% of those measured at 0.2 eV or more had the right sign. The works were compared with those of 62 pairs, mostly from liquid drops on ceramics or glass and then raised by 28% (the median by which the solid metals' calculated surface energies exceed their liquids' measured surface tensions), and were 0.76 J/m² too high on average, most of all on nitrides, SiC and diamond, and their differences were worse than predicting none (1.04 against 0.54 J/m²). The dipole is unchecked. Where two metals' barriers were calculated to differ by 0.65 eV or more, the measured difference was typically a third of that, so a ranking of metals is the calculation's, and may not hold in real contacts. The 25 electron barriers that were calculated at 0.6 eV or less, with 1.5 eV or more for holes, were 0.5 eV too low on average. About a fifth of the library was added after this comparison: most of its magnets, ordered alloys and semimetals, every crystal of over 24 atoms, and those with Pr, Nd or a noble gas. Eleven electron barriers with those metals, seven of them Cr's, were then 0.77 eV off, or 0.43 without Cr on BN, which was 2.2 eV too low. Three more were stopped unfinished.", "properties": {"electron barrier": {"bar": "missed, with an error in a change of substrate of 0.63 eV, against a bar of 0.40 and 1.31 for predicting no change", "least_change_taken_as_resolved": "0.65 eV"}, "hole barrier": {"bar": "missed, with an error in a change of substrate of 0.80 eV, against a bar of 0.40 and 1.71 for predicting no change", "least_change_taken_as_resolved": "0.8 eV"}}, "failed": {"a barrier's change between two metals on one substrate": "an error of 0.44 eV, against a bar of 0.40 and 0.38 for predicting no change", "work of separation": "an error in a change of 1.04 J/m², against a bar of 0.45 and 0.54 for predicting no change"}}, "warnings": ["Nothing tests how far the two crystals would react in time, or whether this interface could be grown. Other faces, endings or oxygen contents can give very different values."], "caution": "Some of these results are doubtful; see the notes after them.", "substrate": {"formula": "CdSe", "space_group": "F-43m", "lattice_lengths_A": [6.111, 6.111, 6.111], "face": "(110)", "cells_in_the_ending": 1, "outer_planes_before_relaxing": "CdSe, CdSe at 2.2 Å", "on_the_relaxed_bare_face": "each element's outermost atom lies at a depth of 0.0 Å for Se and 0.7 Å for Cd", "hse06_gap_eV": 1.39, "r2scan_rvv10_gap_without_spin_orbit_coupling_eV": 1.01, "spin_orbit_coupling_included": true, "bare_ionisation_energy_eV": 6.18, "bare_electron_affinity_eV": 4.79}, "film": {"formula": "W", "space_group": "Im-3m", "lattice_lengths_A": [3.159, 3.159, 3.159], "face": "(110)", "cells_in_the_ending": 1, "outer_planes_before_relaxing": "W, W at 2.2 Å", "note": "The lattice lengths are the unstrained crystal's, and the bare levels the strained film's.", "bare_work_function_eV": 5.16}, "fit": "4 cells of W(110) on 1 of CdSe(110), with [1-10] along [1-10], in 26.4 Å² and 46 atoms; the film is strained by −3.3% and −3.3% in the plane and +2.7% along its normal", "values": {"electron_barrier_eV": -0.41, "hole_barrier_eV": 1.8, "work_of_separation_J_per_m2": 1.85, "shortest_distance_across_A": 2.62, "interface_dipole_eV": 0.78}, "standard_errors": {"electron_barrier_eV": 0.41, "hole_barrier_eV": 0.41, "interface_dipole_eV": 0.41}, "definitions": {"electron_barrier_eV": "The substrate's conduction edge less the Fermi level.", "hole_barrier_eV": "The Fermi level less the substrate's valence edge.", "work_of_separation_J_per_m2": "The energy to part the interface into two relaxed slabs, with the film still strained.", "shortest_distance_across_A": "The shortest distance between an atom of the substrate and one of the film.", "interface_dipole_eV": "How far joining raises the film's levels against the substrate's, from where a common vacuum level puts them.", "standard_errors": "Rough allowances for tied endings, a field in a slab, charge in r²SCAN's bands or a semimetal's gap on the k-mesh. They aren't statistical, and leave out the method's own error."}, "search": ["the learned potential PET-MAD, with D3's dispersion, relaxed 32 placings, and has a work of separation of 1.98 J/m² for this one", "CdSe ends, before relaxing and in one cell of its face, in CdSe, CdSe at 2.2 Å"], "other_endings": [], "bonding": "shortest distance across 2.62 Å (W–Se, the film's atom first); contacts within 1.17 times their covalent radii and 0.7 Å of both atoms' shortest: W–Se 11.4 per nm² at 2.62–2.65 Å, W–Cd 11.4 per nm² at 2.81–2.91 Å", "structure": {"cell_A": [[4.321, 0.0, 0.0], [0.0, 6.111, 0.0], [0.0, 0.0, 50.4]], "symbols": "Cd Se Cd Se Cd Se Cd Se Cd Se Cd Se Cd Se Cd Se Cd Se Cd Se Cd Se W W W W W W W W W W W W W W W W W W W W W W W W", "substrate_atoms": 22, "positions_from_the_learned_potential_A": [[0.0, 0.48, 8.13], [2.17, 1.69, 7.39], [2.17, 3.07, 9.62], [0.0, 4.6, 9.79], [0.01, 0.04, 11.94], [2.16, 1.57, 11.86], [2.16, 3.06, 14.05], [0.0, 4.58, 14.05], [0.0, 0.0, 16.21], [2.16, 1.53, 16.21], [2.16, 3.06, 18.37], [0.0, 4.58, 18.37], [0.0, 0.0, 20.53], [2.16, 1.53, 20.53], [2.16, 3.06, 22.69], [0.0, 4.58, 22.69], [0.02, 0.05, 24.77], [2.17, 1.54, 24.9], [2.14, 3.09, 26.99], [4.29, 4.61, 26.93], [0.54, 5.45, 29.3], [1.53, 2.31, 29.61], [0.99, 2.31, 43.01], [1.0, 0.78, 40.79], [1.0, 2.31, 38.5], [1.0, 0.78, 36.21], [1.0, 2.31, 33.93], [0.98, 0.77, 31.67], [3.15, 3.84, 43.01], [3.16, 2.31, 40.79], [3.16, 3.84, 38.5], [3.16, 2.31, 36.21], [3.16, 3.83, 33.92], [3.16, 2.3, 31.63], [0.99, 5.36, 43.01], [1.0, 3.84, 40.79], [1.0, 5.37, 38.5], [1.0, 3.84, 36.21], [0.99, 5.36, 33.96], [0.98, 3.83, 31.66], [3.15, 0.78, 43.01], [3.16, 5.37, 40.79], [3.16, 0.79, 38.5], [3.16, 5.37, 36.22], [3.16, 0.79, 33.92], [3.14, 5.36, 31.71]], "relaxed_positions_A": [[0.0, 0.48, 8.13], [2.17, 1.69, 7.39], [2.17, 3.07, 9.62], [0.0, 4.6, 9.79], [0.01, 0.04, 11.94], [2.16, 1.57, 11.86], [2.16, 3.06, 14.05], [0.0, 4.58, 14.05], [0.0, 0.0, 16.21], [2.16, 1.53, 16.21], [2.16, 3.06, 18.37], [0.0, 4.58, 18.37], [0.0, 0.0, 20.53], [2.16, 1.53, 20.53], [2.16, 3.06, 22.69], [0.0, 4.58, 22.69], [0.03, 0.05, 24.79], [2.19, 1.55, 24.87], [2.2, 3.06, 27.03], [4.34, 4.61, 26.92], [0.45, 5.44, 29.33], [1.51, 2.3, 29.58], [0.98, 2.3, 43.03], [0.99, 0.77, 40.81], [0.99, 2.3, 38.53], [0.98, 0.77, 36.24], [0.99, 2.3, 33.94], [0.97, 0.78, 31.68], [3.14, 3.83, 43.03], [3.15, 2.3, 40.81], [3.15, 3.83, 38.53], [3.14, 2.3, 36.24], [3.14, 3.83, 33.94], [3.14, 2.3, 31.64], [0.98, 5.35, 43.03], [0.99, 3.83, 40.81], [0.99, 5.36, 38.53], [0.98, 3.83, 36.24], [0.98, 5.36, 33.98], [0.98, 3.81, 31.66], [3.14, 0.77, 43.03], [3.15, 5.36, 40.81], [3.15, 0.77, 38.53], [3.14, 5.36, 36.26], [3.15, 0.77, 33.94], [3.14, 5.35, 31.73]], "largest_force_eV_per_A": 0.018}, "notes_on_the_results": {"known_limit": "Against measurements of liquid metals on crystals with a gap, this method's works of separation did worse than predicting no change. They are those of ideal, clean faces, and can be many times the measured ones, above all on diamond, SiC and nitrides. Our DFT code often warns that a k-mesh, which is shifted off Γ, lacks the crystal's symmetry. For 107 bulk crystals with that warning, the HSE06 gaps were within 0.1 eV of VASP's. Its effect on the slabs is untested. ", "warnings": ["The Fermi level has reached r²SCAN's own conduction band, whose carriers hold it back, so the barriers are less sure. The edges are read just behind the relaxed atoms.", "A negative barrier's size isn't reliable, since the edges were corrected after the charge had settled, and the k-mesh misses the band's extremum. It means that there is little or no barrier, and that the other is about the gap."]}, "run_times": ["structure search with the learned potential PET-MAD and D3 (46 atoms): 93 s on 16 vCPUs (AMD EPYC).", "r²SCAN+rVV10 potentials and edges of a bulk crystal in our DFT code (2 atoms): 6 s on 16 vCPUs (Intel Xeon).", "HSE06 band edges of a bulk crystal in our DFT code (2 atoms): 11 s on 16 vCPUs (Intel Xeon).", "r²SCAN+rVV10 relaxation of a slab in our DFT code, 3 runs (22 to 46 atoms): 28 to 190 s each on 16 vCPUs (AMD EPYC).", "r²SCAN+rVV10 single point of a slab in our DFT code, 3 runs (22 to 46 atoms): 17 to 150 s each on 16 vCPUs (AMD EPYC, Intel Xeon)."]}